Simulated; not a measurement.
{"material": "amorphous La₅₃Si₃₇Al₁₀ oxynitride with 8% N", "family": "silicate, aluminate and oxynitride glasses", "design": {"Al": 10, "Mg": 0, "Sr": 0, "La": 53, "Y": 0, "Sc": 0, "Ta": 0, "Ti": 0, "nitrogen": 8}, "nominal_atomic_percent": {"La": 20.23, "Si": 14.12, "Al": 3.82, "O": 56.89, "N": 4.95}, "method": "One small cell of this glass, which a learned potential quenched from the melt. r²SCAN in the DFT code relaxed the atoms without spin, in a cell whose volume the potential had set, and HSE06 was run on the result. A gap lies between a cell's highest filled and lowest empty levels at Γ, so tail and defect states count. The formation energy is from the elements' crystals and O₂ and N₂ molecules, with no correction. The quench is many orders of magnitude faster than any real melt's, and the glass has no hydrogen or pores, so a deposited film may be denser or lighter. This composition may crystallise, unmix or lose nitrogen when it is really melted.", "check_against_measurements": "None of these values has been checked against measurements.", "atoms_in_the_cell": {"Al": 3, "La": 17, "N": 4, "O": 46, "Si": 11}, "shows_crystalline_order": false, "formation_energy_ev_per_atom": -3.242, "r2scan_gap_ev": 3.698, "hse06_gap_ev": 4.623, "relaxation": {"converged": true, "steps": 6, "energy_change_ev": -0.122, "largest_force_left_ev_per_angstrom": 0.03}, "structure_from_the_learned_potential": {"cubic_cell_side_angstrom": 10.632, "positions_angstrom": {"Al": [[10.196, 2.647, 4.878], [4.96, 1.985, 6.499], [8.22, 8.669, 8.975]], "La": [[0.53, 0.987, 8.59], [0.528, 8.172, 10.344], [9.974, 4.532, 9.697], [4.663, 9.293, 7.827], [0.42, 8.209, 6.514], [6.7, 9.97, 1.504], [1.789, 4.123, 6.607], [4.306, 6.052, 2.576], [3.594, 2.215, 3.218], [7.747, 6.504, 1.551], [2.266, 9.217, 3.119], [9.276, 2.127, 1.742], [5.873, 5.429, 7.991], [6.945, 3.968, 4.522], [7.266, 1.645, 9.04], [7.094, 7.821, 5.156], [2.917, 3.48, 10.224]], "N": [[9.929, 4.387, 5.556], [4.297, 9.807, 10.393], [0.543, 1.82, 6.176], [5.722, 7.731, 1.207]], "O": [[2.923, 1.305, 9.18], [7.601, 5.659, 6.255], [4.698, 6.916, 6.481], [8.756, 5.134, 3.251], [2.651, 4.232, 2.08], [6.983, 10.048, 3.994], [3.414, 7.515, 4.185], [4.254, 7.117, 9.64], [6.286, 6.183, 3.738], [8.7, 2.351, 4.019], [4.995, 9.641, 5.565], [7.777, 4.172, 0.677], [5.578, 3.741, 2.24], [5.586, 0.85, 7.655], [0.794, 2.96, 3.519], [1.707, 5.916, 10.118], [1.524, 10.289, 10.545], [10.068, 5.983, 7.709], [5.457, 3.61, 10.117], [3.207, 2.028, 6.181], [9.87, 9.225, 8.393], [1.991, 10.211, 6.754], [0.254, 3.939, 1.169], [1.117, 3.377, 8.744], [2.0, 6.462, 6.108], [8.421, 8.228, 2.9], [9.474, 2.013, 9.908], [3.02, 7.848, 1.251], [5.699, 3.54, 6.734], [8.389, 3.995, 7.97], [5.51, 1.585, 4.82], [2.256, 0.618, 4.266], [10.624, 9.422, 4.239], [3.372, 5.148, 8.299], [7.503, 10.077, 9.805], [9.225, 10.496, 2.045], [2.142, 7.832, 8.407], [4.641, 10.579, 3.011], [0.682, 5.574, 3.393], [3.136, 1.449, 1.073], [6.856, 1.797, 0.88], [8.801, 7.431, 10.196], [0.263, 8.426, 1.956], [9.611, 6.984, 5.045], [7.003, 8.125, 7.768], [3.724, 4.974, 4.838]], "Si": [[2.801, 6.498, 9.047], [1.944, 0.928, 5.834], [3.04, 0.319, 10.492], [1.078, 4.24, 2.528], [5.535, 10.589, 4.394], [9.015, 5.062, 6.864], [6.348, 3.368, 0.842], [4.346, 8.208, 0.342], [9.907, 5.594, 4.291], [3.494, 6.484, 5.458], [9.756, 9.178, 2.879]]}}, "structure_relaxed_by_dft": {"cubic_cell_side_angstrom": 10.632, "positions_angstrom": {"Al": [[10.17, 2.623, 4.882], [4.931, 2.005, 6.517], [8.223, 8.673, 8.983]], "La": [[0.514, 0.967, 8.608], [0.525, 8.144, 10.356], [9.939, 4.51, 9.7], [4.655, 9.289, 7.796], [0.457, 8.2, 6.514], [6.715, 9.97, 1.49], [1.751, 4.115, 6.601], [4.3, 6.054, 2.543], [3.598, 2.217, 3.234], [7.768, 6.505, 1.567], [2.278, 9.233, 3.066], [9.264, 2.116, 1.754], [5.864, 5.464, 8.004], [6.939, 3.99, 4.535], [7.254, 1.652, 9.042], [7.103, 7.862, 5.139], [2.896, 3.476, 10.23]], "N": [[9.94, 4.38, 5.551], [4.3, 9.802, 10.401], [0.52, 1.8, 6.179], [5.737, 7.731, 1.186]], "O": [[2.904, 1.316, 9.231], [7.608, 5.657, 6.273], [4.709, 6.913, 6.456], [8.774, 5.123, 3.254], [2.637, 4.208, 2.069], [7.022, 10.108, 3.969], [3.427, 7.515, 4.168], [4.255, 7.092, 9.646], [6.303, 6.203, 3.727], [8.661, 2.353, 4.034], [5.066, 9.63, 5.542], [7.746, 4.211, 0.601], [5.592, 3.769, 2.231], [5.543, 0.857, 7.667], [0.773, 2.938, 3.518], [1.713, 5.912, 10.108], [1.524, 10.266, 10.566], [10.047, 5.967, 7.724], [5.416, 3.634, 10.13], [3.174, 2.047, 6.193], [9.877, 9.214, 8.374], [2.021, 10.227, 6.761], [0.218, 3.948, 1.191], [1.096, 3.359, 8.736], [2.021, 6.442, 6.087], [8.416, 8.255, 2.914], [9.467, 2.03, 9.911], [3.023, 7.826, 1.234], [5.68, 3.558, 6.762], [8.424, 3.928, 7.942], [5.497, 1.605, 4.843], [2.261, 0.616, 4.264], [0.001, 9.441, 4.26], [3.364, 5.142, 8.291], [7.53, 10.118, 9.779], [9.291, 10.499, 2.05], [2.151, 7.83, 8.403], [4.671, 10.618, 3.009], [0.703, 5.553, 3.405], [3.112, 1.407, 1.124], [6.84, 1.816, 0.877], [8.79, 7.429, 10.21], [0.267, 8.398, 1.982], [9.644, 6.994, 5.034], [6.974, 8.136, 7.805], [3.739, 4.956, 4.805]], "Si": [[2.799, 6.494, 9.04], [1.928, 0.928, 5.827], [3.034, 0.3, 10.518], [1.072, 4.22, 2.534], [5.572, 10.624, 4.383], [9.021, 5.033, 6.864], [6.342, 3.389, 0.828], [4.353, 8.201, 0.336], [9.92, 5.596, 4.292], [3.509, 6.462, 5.431], [9.772, 9.176, 2.901]]}}, "run_times": ["a learned potential's quench at 7 K/ps in LAMMPS, 4 melts to a run, 4 runs (398 to 401 atoms): 2,534 to 4,095 s each on 4 vCPUs (AMD EPYC, Intel Xeon).", "a learned potential's quench of 6 small cells in LAMMPS (81 atoms): 174 s on 4 vCPUs (Intel Xeon).", "r²SCAN relaxation, 6 runs (79 to 81 atoms): 31 to 68 s each on 16 vCPUs (AMD EPYC).", "r²SCAN single point, 6 runs (79 to 81 atoms): 7 to 14 s each on 16 vCPUs (AMD EPYC, Intel Xeon).", "HSE06 single point, 6 runs (79 to 81 atoms): 15 to 31 s each on 16 vCPUs (AMD EPYC)."]}